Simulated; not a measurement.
{"property": "cleavage with guests", "host": "MoSi2", "host_structure": "C11b", "plane": "(0 0 1)", "guest": "Cu on Mo sites", "coverage": "2.44 per nm², which is 1 in 4 of the plane's own cells", "series": ["The cleavage of C11b MoSi2 on (0 0 1), with guests on Mo sites, 1 in 4 cells", "The cleavage of C11b MoSi2 on (0 0 1), with Cu on Mo sites"], "definition": "The guests lie in an ordered sheet at the cut. The work of separation is the energy to part the crystal at a cut, per unit area, and so is the sum of the two new faces' energies. The rigid one moves the two sides apart with no atom relaxed, and the traction is its slope with the opening. The relaxed work's change for each guest is the guest's energy on the new face less that in the crystal, which is the segregation energy in Rice and Wang's theory of embrittlement. A negative one weakens the crystal. The number of guests is fixed, as in a fast fracture, and every cell is neutral. The relaxed work takes them from their lowest form in the crystal to their lowest on a face, and the rigid one parts the crystal as it has relaxed around them. The rigid values are those of one cut. The cut one layer further along, or one that leaves the guests on the other half, can be weaker. Other defects of the same atoms in the crystal, such as an interstitial guest beside a vacancy, weren't searched, and may be lower. The z axis is the plane's normal, so a slab's upper face is (0 0 1).", "method": "r²SCAN in VASP 6.6.1 (a patched build), on 36 sites that are 11.7 Å thick, in a cell of 6.40 × 6.40 Å, with about 12.5 Å of vacuum once they're apart. The learned potential PET-MAD ranked the plane's cuts, of which r²SCAN's lowest was taken, and searched the clean faces for a reconstruction in this cell. It then relaxed the guest from the faces' outermost Mo sites, and from each sort of Mo site in the crystal, in 22 relaxations. r²SCAN relaxed the lowest forms, and every value and structure here is DFT's. In the crystal the plane's lattice and the cell's lean were held, and its height relaxed on the coarser mesh, so the traction at no opening isn't quite zero. The guest was given no moment of its own in its relaxations. In the guest's relaxations, the host's own atoms were given moments only on a face whose clean form has some. Proposed forms in which a layer peels off were left out, since in a metastable crystal they begin another phase. So were clean faces on which the search's heat or hard shakes had put an atom on another element's site, or sunk one metal below another, which takes diffusion. The slab's middle, with 12 of its atoms, was held as in the crystal. The rest was relaxed on 16 k-points, and the energy is on 49 k-points, with Methfessel–Paxton smearing of 0.2 eV and, where its faces differ, a dipole correction. A relaxation had that only if the slab has a gap and its two vacuum levels differ by over 1 eV. The closed cell has the same points in the plane, and its cut was opened by lengthening its third vector, with fewer points along that as it opens, which can move the curve's tail by up to 3% of the work. All values are from plane waves to 600 eV and the PAW datasets Mo_sv_GW, Si and Cu_GW. Stresses were corrected for the basis's Pulay stress. Moments, parallel on each face, were tried on any d elements among the atoms that lose bonds. A magnetic state is given if it's over 4 meV lower, so where moments are just setting in, a traction can be too high by a few per cent of the peak. PBEsol, RPBE and r²SCAN+rVV10 repeated the key energies, and the traction at r²SCAN's peak, as single points on its structures, strained to their own lattices, but for r²SCAN+rVV10, which is on r²SCAN's. The other functionals had the starting moments of r²SCAN's magnetic states, and tried no others. Bader's charges are from critic2. Neighbours are listed out to 3.14 Å, or to 1.22 times the nearest one's distance if that is more, and gaps are those on the k-mesh. There is no spin–orbit coupling, zero-point motion or temperature.", "known_errors": "Values of this sort haven't been checked against measurements. In a few tests, a finer k-mesh, a thicker slab or single points in a second code, our DFT code, moved a guest's change in the relaxed work by about 0.01 eV, or under 1% of its cell's work. A harder search of 9 random cases moved none by over 0.01 eV. Those forms are included, but a face, or a guest on a site, may have a lower one too. The changes in the rigid work and the traction depend far more on the guest's form, and on how it lies to the cut: with N in AlN, two equally low forms give the first as 0.0 and −1.0 eV. ", "change_in_the_relaxed_work_eV_per_guest": {"r2SCAN": -2.18, "PBEsol": -2.06, "RPBE": -1.96, "r2SCAN+rVV10": -2.21}, "agreement_on_that_change": "The methods agree on the sign. They span 0.25 eV, or 12% of their mean size.", "change_in_the_relaxed_work_percent": {"r2SCAN": -17.3, "PBEsol": -15.4, "RPBE": -17.4, "r2SCAN+rVV10": -15.8}, "change_in_the_rigid_work_eV_per_guest": {"r2SCAN": -2.09, "PBEsol": -2.01, "RPBE": -1.93, "r2SCAN+rVV10": -2.12}, "change_in_the_peak_traction_percent": {"r2SCAN": -12.6, "PBEsol": -13.0, "RPBE": -13.6, "r2SCAN+rVV10": -12.4}, "agreement_on_the_traction's_change": "The methods agree on the sign. They span 1.2 percentage points, or 9% of their mean size.", "relaxed_work_of_separation_J_per_m2": {"with_guests": {"r2SCAN": 4.08, "PBEsol": 4.46, "RPBE": 3.59, "r2SCAN+rVV10": 4.61}, "clean": {"r2SCAN": 4.93, "PBEsol": 5.27, "RPBE": 4.35, "r2SCAN+rVV10": 5.48}}, "peak_traction_GPa": {"with_guests": {"r2SCAN": 30.9, "PBEsol": 31.2, "RPBE": 27.8, "r2SCAN+rVV10": 31.8}, "clean": {"r2SCAN": 35.4, "PBEsol": 35.8, "RPBE": 32.2, "r2SCAN+rVV10": 36.3}}, "cut": {"bonds_broken_in_the_cell": "8 Mo–Si of 2.62 Å, 16 Si–Si of 2.63 Å", "outermost_atoms": "4 Si on both faces", "gap_between_its_atomic_planes_ang": 1.33}, "perfect_crystal_r2SCAN": {"space_group": "I4/mmm (139)", "conventional_cell_to_which_the_indices_refer": {"a_ang": 3.202, "c_ang": 7.817}, "atoms": [{"element": "Si", "neighbours_ang": "1 Si at 2.575, 4 Mo at 2.605, 1 Mo at 2.621, 4 Si at 2.628", "bader_charge_e": -0.05}, {"element": "Mo", "neighbours_ang": "8 Si at 2.605, 2 Si at 2.621", "bader_charge_e": 0.09}]}, "guest_in_the_crystal_r2SCAN": {"distance_from_the_cut's_middle_ang": 1.95, "neighbours_ang": "8 Si at 2.608, 2 Si at 2.657", "bader_charge_e": 0.0, "expansion_along_the_normal_ang": 0.0, "starts_on_the_coarser_mesh": [{"start": "one of the search's", "ended": "as the one given"}, {"start": "one of the search's", "energy_eV": 0.0}], "structure": {"cell_ang": [[6.404, 0.0, 0.0], [0.0, 6.404, 0.0], [-1.601, -1.601, 11.724]], "atoms_ang": ["Si 0.000 0.000 0.650", "Mo 1.601 -1.601 1.947", "Si 0.003 -0.003 3.244", "Si 1.604 -1.598 4.569", "Mo 3.202 -3.202 5.866", "Si 1.601 -1.601 7.146", "Si 3.199 -3.199 8.481", "Si 3.199 -3.199 11.059", "Si -0.001 3.201 0.703", "Mo 1.601 1.601 1.950", "Si 0.003 3.205 3.247", "Si 1.604 1.598 4.572", "Mo 3.202 0.000 5.869", "Si 1.601 1.601 7.166", "Si 3.199 -0.003 8.483", "Mo 4.803 -1.601 9.770", "Si 3.200 -0.002 11.059", "Si 3.202 0.000 0.670", "Mo 4.803 -1.601 1.950", "Si 3.199 -0.003 3.247", "Si 4.800 -1.598 4.572", "Mo 6.404 -3.202 5.861", "Si 4.803 -1.601 7.166", "Si 6.406 -3.200 8.481", "Mo 8.005 -4.803 9.770", "Si 6.407 -3.199 11.057", "Si 3.202 3.202 0.650", "Mo 4.803 1.601 1.955", "Si 3.199 3.205 3.244", "Si 4.800 1.598 4.569", "Mo 6.404 0.000 5.866", "Si 4.804 1.602 7.113", "Si 6.407 -0.003 8.481", "Mo 8.005 -1.601 9.770", "Si 6.407 -0.003 11.059", "Cu 4.803 -4.803 9.770"]}}, "guest_on_a_face_r2SCAN": {"face": "upper", "height_over_the_host's_outermost_atom_ang": -1.52, "neighbours_ang": "1 Si at 2.340, 4 Si at 2.551, 4 Si at 2.612", "bader_charge_e": -0.17, "work_function_eV": {"upper_face": 4.74, "lower_face": 4.59}, "starts_on_the_coarser_mesh": [{"start": "one of the search's", "ended": "as the one given"}], "structure": {"cell_ang": [[6.404, 0.0, 0.0], [0.0, 6.404, 0.0], [0.0, 0.0, 22.9]], "atoms_ang": ["Si -0.001 0.001 6.359", "Mo 1.602 -1.602 7.571", "Si 0.002 -0.002 8.846", "Si 1.602 -1.602 10.159", "Mo 3.203 -3.203 11.446", "Si 1.602 -1.602 12.734", "Si 3.151 -3.152 14.052", "Si 3.302 -3.302 16.594", "Si -0.001 3.199 6.359", "Mo 1.602 1.600 7.574", "Si 0.002 3.202 8.846", "Si 1.602 1.600 10.159", "Mo 3.203 -0.001 11.446", "Si 1.602 1.600 12.734", "Si 3.151 -0.053 14.052", "Mo 4.804 -1.602 15.323", "Si 3.302 0.097 16.594", "Si 3.205 0.001 6.359", "Mo 4.804 -1.602 7.574", "Si 3.202 -0.002 8.846", "Si 4.804 -1.602 10.159", "Mo 6.405 -3.203 11.446", "Si 4.804 -1.602 12.734", "Si 6.457 -3.152 14.052", "Mo 8.006 -4.805 15.323", "Si 6.307 -3.302 16.594", "Si 3.205 3.199 6.359", "Mo 4.804 1.600 7.578", "Si 3.202 3.202 8.846", "Si 4.804 1.600 10.159", "Mo 6.405 -0.001 11.446", "Si 4.804 1.600 12.734", "Si 6.457 -0.053 14.052", "Mo 8.006 -1.602 15.379", "Si 6.307 0.097 16.594", "Cu 4.804 -4.805 15.074"]}}, "clean_slab_r2SCAN": {"work_function_eV": 4.6, "largest_move_from_the_crystal's_sites_ang": 0.11}, "rigid_opening_with_guests_r2SCAN": {"columns": ["opening_ang", "energy_J_per_m2", "traction_GPa"], "rows": ["0 | 0.0 | 0.12", "0.25 | 0.365 | 24.7", "0.45 | 0.932 | 30.5", "0.53 | 1.178 | 30.9", "0.65 | 1.545 | 30.2", "0.9 | 2.251 | 26.0", "1.4 | 3.267 | 14.2", "2.2 | 3.905 | 4.15", "apart | 4.223 | –"]}, "rigid_opening_clean_r2SCAN": {"columns": ["opening_ang", "energy_J_per_m2", "traction_GPa"], "rows": ["0 | 0.0 | 0.0", "0.25 | 0.401 | 27.4", "0.45 | 1.034 | 34.5", "0.58 | 1.489 | 35.4", "0.65 | 1.736 | 35.1", "0.9 | 2.577 | 31.8", "1.4 | 3.857 | 18.7", "2.2 | 4.687 | 5.09", "apart | 5.039 | –"]}, "run_times": ["r²SCAN relaxation of the crystal, in VASP (3 atoms): 440 s on 16 vCPUs (AMD EPYC).", "a search of cuts and their faces on the learned potential PET-MAD (9 atoms): 59 s on 16 vCPUs (Intel Xeon).", "r²SCAN relaxation of a slab, in VASP (9 atoms): 159 s on 16 vCPUs (Intel Xeon).", "r²SCAN trial of moments, in VASP (9 atoms): 284 s on 16 vCPUs (AMD EPYC).", "r²SCAN relaxation of a slab, from a shake, in VASP (9 atoms): 330 s on 16 vCPUs (AMD EPYC).", "a search of faces in a wider cell on the learned potential PET-MAD (36 atoms): 459 s on 16 vCPUs (AMD EPYC).", "r²SCAN relaxation of a slab, in VASP, 2 runs (36 atoms): 299 to 2,285 s each on 32 vCPUs (AMD EPYC).", "r²SCAN trial of moments, in VASP (36 atoms): 1,728 s on 32 vCPUs (AMD EPYC).", "r²SCAN relaxation of a slab, from a shake, in VASP (36 atoms): 1,895 s on 32 vCPUs (AMD EPYC).", "a search of a guest's sites on the learned potential PET-MAD (36 atoms): 97 s on 16 vCPUs (Intel Xeon).", "r²SCAN single point of the closed cell, in VASP, 3 runs (36 atoms): 225 to 1,058 s each on 32 vCPUs (AMD EPYC, Intel Xeon).", "r²SCAN single point of a slab, in VASP, 4 runs (36 atoms): 482 to 2,821 s each on 32 vCPUs (AMD EPYC, Intel Xeon).", "r²SCAN single point of a partly opened cut, in VASP, 14 runs (36 atoms): 469 to 892 s each on 32 vCPUs (AMD EPYC, Intel Xeon).", "PBEsol relaxation of the crystal, in VASP (3 atoms): 74 s on 16 vCPUs (AMD EPYC).", "PBEsol single point of the closed cell, in VASP, 2 runs (36 atoms): 348 to 546 s each on 32 vCPUs (AMD EPYC, Intel Xeon).", "PBEsol single point of a slab, in VASP, 4 runs (36 atoms): 273 to 415 s each on 32 vCPUs (AMD EPYC, Intel Xeon).", "PBEsol single point of a partly opened cut, in VASP, 2 runs (36 atoms): 374 to 609 s each on 32 vCPUs (AMD EPYC).", "RPBE relaxation of the crystal, in VASP (3 atoms): 117 s on 16 vCPUs (AMD EPYC).", "RPBE single point of the closed cell, in VASP, 2 runs (36 atoms): 337 to 611 s each on 32 vCPUs (AMD EPYC).", "RPBE single point of a slab, in VASP, 4 runs (36 atoms): 316 to 747 s each on 32 vCPUs (AMD EPYC).", "RPBE single point of a partly opened cut, in VASP, 2 runs (36 atoms): 376 to 462 s each on 32 vCPUs (AMD EPYC, Intel Xeon).", "r²SCAN+rVV10 single point of the closed cell, in VASP, 2 runs (36 atoms): 371 to 803 s each on 32 vCPUs (AMD EPYC).", "r²SCAN+rVV10 single point of a slab, in VASP, 4 runs (36 atoms): 496 to 952 s each on 32 vCPUs (AMD EPYC).", "r²SCAN+rVV10 single point of a partly opened cut, in VASP, 2 runs (36 atoms): 771 to 942 s each on 32 vCPUs (AMD EPYC, Intel Xeon).", "r²SCAN relaxation of the crystal with its guest, in VASP, 2 runs (36 atoms): 825 to 1,536 s each on 32 vCPUs (AMD EPYC, Intel Xeon)."]}